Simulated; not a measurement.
{"series": "Substitutional Pt at the 1/2⟨111⟩ screw dislocation in bcc elements", "what_changes": "the host", "about": "These values are gathered from the members' own records, and the series may have further members that aren't given here. A pair of members is compared in the methods that have both. The methods disagree on it if two put it in opposite orders, each by more than any stated margin, and it's otherwise too close to tell if one is within that margin. Signs are counted likewise. A percentage is null where the mean size is within the margin. Agreement between methods doesn't show that they're right.", "quantities": [{"quantity": "the binding energy at the best place found, in eV (positive for attraction)", "methods_and_checks": ["Plane-wave PAW DFT, on periodic arrays of dislocations 1 to 4 nm apart. PBEsol relaxed the structures, or RPBE those of Fe, Co and Ni, and the other methods are single points. This kind of calculation narrowly missed its check against measurements. r²SCAN gave 9 of 13 bindings within a factor of 1.5 (median error 18%), while H in Al, N in Fe, O in Ta and Ag in Al were 36 to 70% too weak. Differences between like cases had 13 of 16 signs right, but a median error of 53%, where 50% was allowed. That covers only the hosts Al, Fe, Ni, Cu, Ag, Ta and W."], "members": [{"member": "Nb", "note": "Its record lists doubts.", "PBEsol": -0.1, "r²SCAN": -0.08, "RPBE": -0.08}, {"member": "Mo", "PBEsol": 1.07, "r²SCAN": 1.04, "RPBE": 1.01}, {"member": "W", "PBEsol": 1.39, "r²SCAN": 1.37, "RPBE": 1.3}], "agreement": {"margin": 0.03, "all methods": {"on_each_member's_sign": {"agree": 3, "disagree": 0}, "on_each_pair's_order": {"agree": 3, "disagree": 0}}, "r²SCAN against PBEsol": {"on_each_member's_sign": {"agree": 3, "disagree": 0}, "on_each_pair's_order": {"agree": 3, "disagree": 0}, "mean_difference": -0.01, "mean_absolute_difference_as_percent_of_the_mean_size": 2.7, "mean_absolute_difference_in_changes_between_members_as_percent_of_their_mean_size": 3.4}, "RPBE against PBEsol": {"on_each_member's_sign": {"agree": 3, "disagree": 0}, "on_each_pair's_order": {"agree": 3, "disagree": 0}, "mean_difference": -0.0433, "mean_absolute_difference_as_percent_of_the_mean_size": 6.6, "mean_absolute_difference_in_changes_between_members_as_percent_of_their_mean_size": 7.4}}}]}